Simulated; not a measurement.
{"formula": "Gd4Se3S4", "space_group": "C2/m", "property": "band gap", "method": {"name": "HSE06, without phonons or spin–orbit coupling", "program": "our DFT code", "known_error": "In our tests on 150 semiconductors to which it gave 1 to 4 eV, HSE06 missed the measured gap by 0.3 eV on average, and was up to about 1 eV too narrow in ionic ones."}, "notes": ["HSE06 with spin–orbit coupling isn't set up here for magnets.", "Coordinates of k are in the reciprocal axes of the conventional cell.", "The remaining notes are on the crystal's structure and ground state.", "r²SCAN+rVV10 can choose the wrong magnetic order, or give one to a crystal that really has none."], "values": {"band_gap_eV": 2.63, "gap_type": "direct", "valence_top_at": "zone-boundary point k = (0, 1, 0)", "conduction_bottom_at": "zone-boundary point k = (0, 1, 0)", "least_direct_gap_eV": 2.63, "band_gap_with_spin_orbit_eV": null}, "structure": {"cell": {"a": 6.725, "b": 13.179, "c": 6.717, "beta": 105.69}, "sites": [["Gd", "8j", 0.2449, 0.3443, 0.7469], ["Se", "2a", 0, 0, 0], ["Se", "4i", 0.3884, 0, 0.6118], ["S", "4g", 0, 0.2917, 0], ["S", "4h", 0, 0.205, 0.5]], "relaxed_in": "r²SCAN+rVV10", "starting_structure": "a guess, made by putting other elements into another crystal's structure, and relaxing or resizing it with learned potentials"}, "ground_state": {"method": "r²SCAN+rVV10", "program": "our DFT code", "energy_above_hull_meV_per_atom": 22, "band_gap_eV": 2.12, "magnetic_order": "antiferromagnetic"}, "repeats": [{"of": "relaxation and ground state", "report": ["Where the record gives no value, any figure that this repeat has for it isn't a value either.", "VASP relaxed Gd₄Se₃S₄ again in r²SCAN+rVV10, from our DFT code's structure but with its own starting spins, with VASP's own PAW files and energies of the elements. Our DFT code's values are in brackets.", "It has space group C2/m, with a = 6.725 Å (6.725 Å), b = 13.191 Å (13.179 Å), c = 6.717 Å (6.717 Å), β = 105.66° (105.69°), and no atom shifted by more than 0.002 Å within the cell.", "Formation energy: −2.105 eV per atom (−2.100).", "Volume: 26.08 Å³ per atom (26.05).", "Gap in HSE06: 2.64 eV (2.63).", "Gap in r²SCAN+rVV10: 2.12 eV (2.12).", "Net moment: 0.00 μB per formula unit (0.00).", "Largest site moment: 6.96 μB (6.96).", "Magnetism: antiferromagnetic, with no net moment. Spins are opposed in all of the Gd–Gd pairs at 4.00 Å and in none at 4.11 Å. The spins form alternating (001) layers, 3.3 Å apart. The pairs that Se or S bridges at over 140° are Gd–S–Gd at 5.34 Å (151°) and 5.38 Å (153°), all opposed; and Gd–Se–Gd at 5.82 Å (180°), all opposed. The moments within atomic spheres, whose radii are about 0.4 of each atom's shortest bond and so grow with it, are Gd ±6.96 μB.", "This is the lowest state found from 17 collinear starts. On the structure relaxed from parallel spins, rougher runs with fewer k-points give the states these energies in meV per Gd, by the share of Gd–Gd pairs that are opposed: this order (all at 4.00 Å, none at 4.11 Å, all at 4.13 Å, all at 4.16 Å, none at 4.18 Å, all at 5.34 Å, all at 5.38 Å and all at 5.73 Å), −4.2; all at 4.00 Å, none at 4.11 Å, all at 4.13 Å, none at 4.16 Å, all at 4.18 Å, all at 5.34 Å, all at 5.38 Å and all at 5.73 Å, −4.1; none at 4.00 Å, all at 4.11 Å, none at 4.13 Å, all at 4.16 Å, all at 4.18 Å, none at 5.34 Å, none at 5.38 Å and all at 5.73 Å, −3.8; none at 4.00 Å, all at 4.11 Å, all at 4.13 Å, all at 4.16 Å, all at 4.18 Å, all at 5.34 Å, none at 5.38 Å and all at 5.73 Å, −3.7; parallel, 0. With the full k-points, and relaxed only where that promised a gain, this state lies 4.1 meV per Gd below parallel spins. Relaxing this order promised next to no gain, so its structure is the one to which the parallel start relaxed. The list leaves out further states, from −3.6 up.", "For the gap, VASP ran HSE06 on a coarse k-mesh. Its gap is corrected by the change in our DFT code's from that mesh to the ground state's, which is +0.01 eV."], "run_times": {"this_calculation": ["The learned potential PET-OMat, finite-difference Hessian to precondition DFT's relaxation (11 atoms): 7 s on 4 vCPUs (Intel Xeon).", "Our DFT code, HSE06 single point with band energies (11 atoms, 6 k-points, bands at 1 k-point, spin-polarised): 21 s on 16 vCPUs (Intel Xeon)."]}}], "run_times": {"this_property": ["Our DFT code, HSE06 single point with band energies (11 atoms, 3×3×3 k-mesh, bands at 8 k-points, spin-polarised): 1.8 min on 16 vCPUs (Intel Xeon)."]}}